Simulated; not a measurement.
{"formula": "Lu5As2O10Cl", "space_group": "C2/m", "property": "orbital make-up of the electronic states", "method": {"name": "r²SCAN, with Löwdin's projections of the states", "program": "our DFT code", "known_error": "In our tests on 61 crystals, our DFT code and VASP agreed within 0.05 eV on a centre and 1 point on a share nine times in ten, but another choice of orbitals often changes a share by 10 to 60% of itself, and typically moves a centre by 0.1 eV, or by 0.3 for an early metal's d and 0.7 for a metal's p."}, "notes": ["Our DFT code projects the states on free atoms' orbitals, made orthogonal by Löwdin's method, and our own script averages over energy, so counts and shares are approximate.", "A shell's centre is the mean energy of the middle 80% of its filled states, over all its element's atoms, and its marks are the means around their 10% and 90% points. Its count includes its share of the bonds, so a formally empty shell has one too.", "What a shell has below the lowest energy that is counted, as in the 2s bands of N, O and F, is left out, so its count can be short.", "Energies are from the valence-band top, and states are counted down to −12 eV, or −17 for As 4s. A shell may have gaps between its marks, so its centre is a mean and needn't be a level. Weight in a distant band can pull a mark far out, and the centre too.", "The shares of the highest filled and the lowest empty state are means over any states that are degenerate with them. Those within 0.3 eV can differ, since a flatter band nearby can outweigh that state.", "The rest of the states lies in shells that aren't named, such as most elements' outer s, or in no orbital, as between the atoms. Most metals' empty p shells aren't projected on, so their neighbours' counts and shares take in part of that weight.", "The d shell of Lu is wide enough to take in part of the neighbours' states, so its weight in the filled states can be too high.", "r²SCAN puts Lu's filled 4f levels too high, so their centre is too shallow.", "These states are calculated without spin–orbit coupling, which would split Lu 4f.", "The remaining notes are on the crystal's structure and ground state.", "The gap in r²SCAN is typically 20 to 30% too narrow, by our tests."], "values": {"filled_shells": {"Lu 5d": {"electrons_per_atom": 1.2, "centre_eV": -3.51, "lower_mark_eV": -5.5, "upper_mark_eV": -1.7}, "Lu 4f": {"electrons_per_atom": 14.0, "centre_eV": -2.71, "lower_mark_eV": -3.2, "upper_mark_eV": -2.2}, "As 4s": {"electrons_per_atom": 1.3, "centre_eV": -7.09, "lower_mark_eV": -9.9, "upper_mark_eV": -0.3}, "As 4p": {"electrons_per_atom": 1.7, "centre_eV": -4.39, "lower_mark_eV": -6.1, "upper_mark_eV": -0.5}, "O 2p": {"electrons_per_atom": 4.9, "centre_eV": -3.17, "lower_mark_eV": -5.7, "upper_mark_eV": -1.3}, "Cl 3p": {"electrons_per_atom": 5.5, "centre_eV": -2.3, "lower_mark_eV": -4.1, "upper_mark_eV": -0.7}}, "shares_within_0.3_eV_of_the_valence_band_top_percent": {"O 2p": 35, "Cl 3p": 24, "As 4s": 18, "As 4p": 15, "Lu 5d": 4, "Lu 4f": 1, "the rest": 3}, "shares_within_0.3_eV_of_the_conduction_band_bottom_percent": {"As 4p": 51, "O 2p": 25, "Lu 5d": 10, "As 4s": 1, "the rest": 13}, "shares_of_the_highest_filled_state_percent": {"O 2p": 27, "As 4s": 25, "Cl 3p": 24, "As 4p": 15, "Lu 5d": 5, "Lu 4f": 1, "the rest": 3}, "shares_of_the_lowest_empty_state_percent": {"As 4p": 51, "O 2p": 24, "Lu 5d": 11, "the rest": 14}}, "structure": {"cell": {"a": 11.693, "b": 5.44, "c": 8.525, "beta": 114.33}, "sites": [["Lu", "2a", 0, 0, 0], ["Lu", "4i", 0.2605, 0, 0.8846], ["Lu", "4i", 0.4977, 0, 0.2898], ["As", "4i", 0.2139, 0, 0.3966], ["O", "4i", 0.3689, 0, 0.4147], ["O", "8j", 0.1199, 0.2519, 0.9092], ["O", "8j", 0.1408, 0.24, 0.2399], ["Cl", "2c", 0, 0, 0.5]], "relaxed_in": "r²SCAN", "starting_structure": "a guess, made by putting other elements into another crystal's structure, and relaxing or resizing it with learned potentials"}, "ground_state": {"method": "r²SCAN", "program": "our DFT code", "energy_above_hull_meV_per_atom": 7, "magnetic_order": "none"}, "run_times": {"this_property": ["Our DFT code, r²SCAN single point with density of states (18 atoms, 100 k-points, 1,008-point k-mesh for the density of states): 2.1 min on 16 vCPUs (Intel Xeon)."]}}